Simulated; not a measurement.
{"material": "amorphous Si₅₁Mg₂₂Y₁₆Sc₁₁ oxide", "family": "silicate, aluminate and oxynitride glasses", "design": {"Al": 0, "Mg": 22, "Sr": 0, "La": 0, "Y": 16, "Sc": 11, "Ta": 0, "Ti": 0, "nitrogen": 0}, "nominal_atomic_percent": {"Si": 19.28, "Mg": 8.32, "Y": 6.05, "Sc": 4.16, "O": 62.19}, "method": "One small cell of this glass, which a learned potential quenched from the melt. r²SCAN in the DFT code relaxed the atoms without spin, in a cell whose volume the potential had set, and HSE06 was run on the result. A gap lies between a cell's highest filled and lowest empty levels at Γ, so tail and defect states count. The formation energy is from the elements' crystals and O₂ and N₂ molecules, with no correction. The quench is many orders of magnitude faster than any real melt's, and the glass has no hydrogen or pores, so a deposited film may be denser or lighter. This composition may crystallise or unmix when it is really melted.", "check_against_measurements": "None of these values has been checked against measurements.", "atoms_in_the_cell": {"Mg": 6, "O": 48, "Sc": 4, "Si": 15, "Y": 4}, "shows_crystalline_order": false, "formation_energy_ev_per_atom": -3.15, "r2scan_gap_ev": 4.064, "hse06_gap_ev": 5.179, "relaxation": {"converged": true, "steps": 12, "energy_change_ev": -0.129, "largest_force_left_ev_per_angstrom": 0.018}, "structure_from_the_learned_potential": {"cubic_cell_side_angstrom": 10.006, "positions_angstrom": {"Mg": [[9.386, 5.49, 6.493], [8.249, 7.358, 2.166], [3.658, 7.225, 2.251], [2.044, 4.481, 4.638], [5.78, 8.542, 3.702], [2.535, 0.864, 4.827]], "O": [[4.513, 0.034, 8.524], [1.667, 5.138, 9.991], [2.615, 6.073, 5.794], [6.866, 5.344, 0.118], [9.246, 1.823, 3.116], [7.635, 8.95, 1.158], [4.579, 4.778, 8.836], [0.906, 4.209, 6.647], [7.601, 5.727, 5.741], [9.186, 6.11, 0.909], [7.974, 1.393, 5.402], [8.384, 1.281, 0.315], [1.942, 7.683, 1.311], [4.538, 5.853, 1.099], [7.72, 9.222, 8.692], [6.395, 0.563, 3.517], [0.124, 9.26, 0.127], [3.11, 2.807, 4.673], [6.65, 2.425, 8.87], [2.288, 8.578, 8.797], [0.417, 4.446, 3.559], [9.264, 1.825, 7.916], [4.101, 7.59, 4.114], [3.685, 8.303, 6.641], [5.393, 3.781, 2.484], [5.064, 1.122, 0.943], [5.324, 1.621, 5.76], [9.954, 7.186, 3.279], [3.735, 3.231, 7.058], [4.694, 8.747, 1.554], [8.056, 3.911, 2.587], [3.546, 0.41, 3.262], [6.73, 6.901, 3.223], [8.827, 3.805, 9.532], [1.991, 2.757, 8.984], [5.566, 7.304, 8.989], [6.471, 9.148, 5.632], [8.671, 6.142, 8.268], [1.742, 8.449, 4.843], [2.441, 0.613, 6.962], [3.282, 3.35, 1.038], [2.895, 5.263, 2.825], [9.378, 9.473, 4.216], [0.586, 3.173, 1.391], [5.338, 4.256, 5.158], [0.671, 1.491, 5.254], [9.563, 7.49, 5.994], [2.541, 0.214, 0.818]], "Sc": [[5.843, 9.111, 9.825], [1.017, 2.215, 7.174], [6.756, 5.118, 4.05], [0.941, 5.975, 1.902]], "Si": [[3.068, 7.559, 5.329], [1.708, 8.919, 0.281], [8.432, 5.377, 9.664], [1.772, 3.558, 0.354], [9.32, 1.04, 4.555], [8.573, 9.654, 0.016], [8.241, 2.365, 9.009], [9.594, 3.385, 2.696], [0.14, 8.083, 4.618], [4.057, 4.482, 1.963], [4.436, 3.023, 5.593], [3.918, 0.211, 1.747], [3.221, 9.426, 7.728], [6.514, 0.691, 5.146], [5.409, 5.85, 9.679]], "Y": [[7.477, 7.617, 6.939], [6.812, 2.077, 2.031], [2.624, 5.04, 7.803], [4.518, 2.332, 8.937]]}}, "structure_relaxed_by_dft": {"cubic_cell_side_angstrom": 10.006, "positions_angstrom": {"Mg": [[9.415, 5.409, 6.401], [8.258, 7.356, 2.161], [3.664, 7.208, 2.249], [2.042, 4.454, 4.672], [5.785, 8.561, 3.64], [2.526, 0.888, 4.826]], "O": [[4.517, 0.022, 8.521], [1.685, 5.157, 9.922], [2.586, 6.094, 5.759], [6.885, 5.326, 0.083], [9.334, 1.836, 3.106], [7.631, 8.951, 1.163], [4.58, 4.748, 8.85], [0.959, 4.174, 6.674], [7.618, 5.754, 5.71], [9.184, 6.109, 0.882], [7.975, 1.432, 5.342], [8.432, 1.263, 0.313], [1.964, 7.626, 1.264], [4.553, 5.814, 1.138], [7.719, 9.208, 8.696], [6.379, 0.596, 3.479], [0.12, 9.202, 0.118], [3.125, 2.808, 4.665], [6.642, 2.436, 8.985], [2.284, 8.58, 8.767], [0.316, 4.466, 3.783], [9.21, 1.835, 7.872], [4.125, 7.576, 4.107], [3.702, 8.299, 6.623], [5.348, 3.76, 2.529], [5.011, 1.136, 0.958], [5.332, 1.636, 5.737], [9.986, 7.201, 3.236], [3.707, 3.212, 7.072], [4.709, 8.747, 1.583], [8.022, 3.908, 2.68], [3.52, 0.386, 3.272], [6.732, 6.909, 3.203], [8.857, 3.793, 9.531], [1.917, 2.693, 9.045], [5.517, 7.281, 9.057], [6.502, 9.166, 5.58], [8.692, 6.102, 8.222], [1.772, 8.484, 4.804], [2.469, 0.609, 6.942], [3.257, 3.357, 1.029], [2.845, 5.25, 2.82], [9.371, 9.468, 4.232], [0.604, 3.471, 1.507], [5.296, 4.297, 5.194], [0.664, 1.497, 5.289], [9.629, 7.453, 5.943], [2.538, 0.159, 0.826]], "Sc": [[5.834, 9.073, 9.815], [1.014, 2.204, 7.208], [6.732, 5.141, 4.073], [0.928, 5.951, 1.861]], "Si": [[3.074, 7.57, 5.305], [1.709, 8.881, 0.262], [8.446, 5.368, 9.628], [1.751, 3.598, 0.35], [9.34, 1.047, 4.547], [8.572, 9.626, 0.019], [8.251, 2.357, 9.033], [9.572, 3.44, 2.816], [0.183, 8.096, 4.578], [4.023, 4.457, 1.988], [4.431, 3.035, 5.604], [3.902, 0.195, 1.767], [3.235, 9.424, 7.707], [6.519, 0.714, 5.107], [5.403, 5.809, 9.716]], "Y": [[7.58, 7.627, 6.866], [6.768, 2.113, 1.985], [2.643, 5.091, 7.778], [4.488, 2.346, 8.964]]}}, "run_times": ["a learned potential's quench at 7 K/ps in LAMMPS, 4 melts to a run, 4 runs (397 to 402 atoms): 4,968 to 5,038 s each on 4 vCPUs (AMD EPYC).", "a learned potential's quench of 6 small cells in LAMMPS (79 atoms): 217 s on 4 vCPUs (AMD EPYC).", "r²SCAN relaxation, 6 runs (77 to 82 atoms): 28 to 127 s each on 16 vCPUs (AMD EPYC, Intel Xeon).", "r²SCAN single point, 6 runs (77 to 82 atoms): 6 to 12 s each on 16 vCPUs (AMD EPYC).", "HSE06 single point, 6 runs (77 to 82 atoms): 13 to 25 s each on 16 vCPUs (AMD EPYC)."]}